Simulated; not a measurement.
{"formula": "Mn11Si5", "space_group": "Pm-3m", "property": "Bader charges", "method": {"name": "r²SCAN, with Bader's analysis of the density", "program": "our DFT code", "known_error": "In our tests on over 100 crystals, our DFT code's and VASP's mean charges of an element differed by 0.01 e in the median, and by about 0.3 e at most, in perchlorates, where our DFT code's match a calculation with all the electrons."}, "notes": ["Sites are numbered by element in the order of the structure's list, and are given only where an element's atoms differ by 0.05 e or more.", "A Bader charge is not an oxidation state: in a salt it's usually smaller, and in an alloy it also counts how the atoms share the space.", "Our own script averages the atoms' charges, and gives any maximum of the density on a bond between two like atoms of a non-metal or metalloid to those atoms.", "Electrons between the atoms, as in an electride, count as an atom's unless the density has a maximum there.", "The remaining notes are on the crystal's structure and ground state.", "r²SCAN can give a metal moments that are too large, or that the real one lacks, and can choose the wrong order.", "r²SCAN's large moments on Mn made several metals' volumes over 5% too large in our tests."], "structure": {"cell": {"a": 5.622}, "sites": [["Mn", "3c", 0, 0.5, 0.5], ["Mn", "8g", 0.2461, 0.2461, 0.2461], ["Si", "1a", 0, 0, 0], ["Si", "1b", 0.5, 0.5, 0.5], ["Si", "3d", 0.5, 0, 0]], "relaxed_in": "r²SCAN", "starting_structure": "a guess, made by putting other elements into another crystal's structure, and relaxing or resizing it with learned potentials"}, "values": {"mean_charges_e": {"Mn": 0.09, "Si": -0.19}, "charges_of_unlike_sites_e": {"Mn1": 0.47, "Mn2": -0.06, "Si1": 0.09, "Si2": -0.42, "Si3": -0.21}, "mean_basin_volumes_Å3": {"Mn": 10.6, "Si": 12.2}}, "ground_state": {"method": "r²SCAN", "program": "our DFT code", "energy_above_hull_meV_per_atom": 129, "magnetic_order": "ferrimagnetic"}, "run_times": {"this_property": ["Our DFT code, r²SCAN single point with Bader charges (16 atoms, 500 k-points, spin-polarised): 92 s on 4 vCPUs (AMD EPYC)."]}}